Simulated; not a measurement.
{"formula": "FrNbTe3", "space_group": "P6_3mc", "property": "orbital make-up of the electronic states", "method": {"name": "r²SCAN+rVV10, with Löwdin's projections of the states", "program": "our DFT code", "known_error": "In our tests on 61 crystals, our DFT code and VASP agreed within 0.05 eV on a centre and 1 point on a share nine times in ten, but another choice of orbitals often changes a share by 10 to 60% of itself, and typically moves a centre by 0.1 eV, or by 0.3 for an early metal's d and 0.7 for a metal's p."}, "notes": ["Our DFT code projects the states on free atoms' orbitals, made orthogonal by Löwdin's method, and our own script averages over energy, so counts and shares are approximate.", "A shell's centre is the mean energy of the middle 80% of its filled states, over all its element's atoms, and its marks are the means around their 10% and 90% points. Its count includes its share of the bonds, so a formally empty shell has one too.", "Energies are from the Fermi level, and states are counted down to −17 eV. A shell may have gaps between its marks, so its centre is a mean and needn't be a level. Weight in a distant band can pull a mark far out, and the centre too.", "Densities of states are of both spins, and are converged to about 5%, except beside narrow peaks and in dips. Those at the Fermi level are averaged over about 0.1 eV, so beside a steep edge they take in its tail.", "The empty d shell of Fr isn't projected on, though those of Ca, Sr and Ba are. So the other atoms' figures take in part of that weight, and can read up to about a fifth higher than they would beside one of those three.", "The rest of the states lies in shells that aren't named, such as most elements' outer s, or in no orbital, as between the atoms. Most metals' empty p shells aren't projected on, so their neighbours' counts and shares take in part of that weight.", "These states are calculated without spin–orbit coupling, which would split Te 5p.", "The remaining notes are on the crystal's structure and ground state.", "Nearly all the compounds of Fr from which the hull is built are copies of like elements' compounds, so a missing competing phase is likelier than usual."], "structure": {"cell": {"a": 8.151, "c": 6.356}, "sites": [["Fr", "2b", "1/3", "2/3", 0], ["Nb", "2a", 0, 0, 0.2202], ["Te", "6c", 0.1637, 0.8363, 0.4968]], "relaxed_in": "r²SCAN+rVV10", "starting_structure": "a guess, made by putting other elements into another crystal's structure, with its cell estimated from like compounds, by learned potentials and a fit to DFT's volumes"}, "values": {"filled_shells": {"Nb 4d": {"electrons_per_atom": 4.1, "centre_eV": -3.06, "lower_mark_eV": null, "upper_mark_eV": -1.5}, "Te 5s": {"electrons_per_atom": 1.8, "centre_eV": -11.03, "lower_mark_eV": -11.6, "upper_mark_eV": -8.5}, "Te 5p": {"electrons_per_atom": 4.4, "centre_eV": -2.47, "lower_mark_eV": -4.1, "upper_mark_eV": -0.6}}, "states_at_the_fermi_level_per_eV_per_atom": 0.25, "mean_states_per_eV_per_atom_in_ranges_from_the_fermi_level": {"−1.5 to 0 eV": 0.54, "−0.3 to 0 eV": 0.17, "0 to 0.3 eV": 0.45, "0 to 1.5 eV": 0.71}, "shares_at_the_fermi_level_percent": {"Te 5p": 84, "Nb 4d": 12, "Te 5s": 1, "the rest": 3}, "states_at_the_fermi_level_per_eV_per_atom_of_its_element": {"Nb 4d": 0.15, "Te 5s": 0.002, "Te 5p": 0.34}}, "ground_state": {"method": "r²SCAN+rVV10", "program": "our DFT code", "energy_above_hull_meV_per_atom": 0, "magnetic_order": "none"}, "notes_on_the_results": {"notes": ["Part of Nb 4d lies far down, among the s bands, which pull its lower mark down to −7.1 eV, so that isn't given as a value.", "Within 1.5 eV of the Fermi level the density of states, per eV and atom and averaged over about 0.1 eV, is highest (2.05) at +0.70 eV. It stays above half of that from +0.58 to +0.88 eV. Within 1.5 eV of the Fermi level it is lowest (0.096) at the upper end of that range.", "The remaining notes are on the crystal's structure and ground state.", "Spin–orbit coupling takes the ground state's density of states at the Fermi level from 0.25 to 0.20 per eV per atom."]}, "run_times": {"this_property": ["Our DFT code, r²SCAN+rVV10 single point with density of states (10 atoms, 150 k-points, 1,100-point k-mesh for the density of states): 29 s on 16 vCPUs (AMD EPYC)."]}}